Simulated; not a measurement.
{"formula": "Ta3V2Ge3", "space_group": "P6_3/mcm", "property": "orbital make-up of the electronic states", "method": {"name": "r²SCAN, with Löwdin's projections of the states", "program": "our DFT code", "known_error": "In our tests on 61 crystals, our DFT code and VASP agreed within 0.05 eV on a centre and 1 point on a share nine times in ten, but another choice of orbitals often changes a share by 10 to 60% of itself, and typically moves a centre by 0.1 eV, or by 0.3 for an early metal's d and 0.7 for a metal's p."}, "notes": ["Our DFT code projects the states on free atoms' orbitals, made orthogonal by Löwdin's method, and our own script averages over energy, so counts and shares are approximate.", "A shell's centre is the mean energy of the middle 80% of its filled states, over all its element's atoms, and its marks are the means around their 10% and 90% points. Its count includes its share of the bonds, so a formally empty shell has one too.", "Energies are from the Fermi level, and states are counted down to −17 eV. A shell may have gaps between its marks, so its centre is a mean and needn't be a level. Weight in a distant band can pull a mark far out, and the centre too.", "Densities of states are of both spins, and are converged to about 5%, except beside narrow peaks and in dips. Those at the Fermi level are averaged over about 0.1 eV, so beside a steep edge they take in its tail.", "The rest of the states lies in shells that aren't named, such as most elements' outer s, or in no orbital, as between the atoms. Most metals' empty p shells aren't projected on, so their neighbours' counts and shares take in part of that weight.", "These states are calculated without spin–orbit coupling, which would split Ta 5d."], "caution": "The crystal's structure or ground state is in some doubt; see the notes after the results.", "values": {"filled_shells": {"Ta 5d": {"electrons_per_atom": 4.1, "centre_eV": -2.49, "lower_mark_eV": -6.3, "upper_mark_eV": -0.3}, "V 3d": {"electrons_per_atom": 4.0, "centre_eV": -2.01, "lower_mark_eV": -4.8, "upper_mark_eV": -0.4}, "Ge 4s": {"electrons_per_atom": 1.3, "centre_eV": -9.89, "lower_mark_eV": -11.6, "upper_mark_eV": -5.7}, "Ge 4p": {"electrons_per_atom": 3.0, "centre_eV": -4.09, "lower_mark_eV": -7.1, "upper_mark_eV": -2.1}}, "states_at_the_fermi_level_per_eV_per_atom": 0.62, "mean_states_per_eV_per_atom_in_ranges_from_the_fermi_level": {"−1.5 to 0 eV": 0.59, "−0.3 to 0 eV": 0.85, "0 to 0.3 eV": 0.49, "0 to 1.5 eV": 0.7}, "shares_at_the_fermi_level_percent": {"Ta 5d": 62, "V 3d": 29, "Ge 4p": 4, "Ge 4s": 1, "the rest": 5}, "states_at_the_fermi_level_per_eV_per_atom_of_its_element": {"Ta 5d": 1.02, "V 3d": 0.72, "Ge 4s": 0.011, "Ge 4p": 0.065}}, "structure": {"cell": {"a": 7.474, "c": 5.055}, "sites": [["Ta", "6g", 0.2345, 0, 0.25], ["V", "4d", "1/3", "2/3", 0], ["Ge", "6g", 0.5954, 0, 0.25]], "relaxed_in": "r²SCAN", "starting_structure": "a guess, made by putting other elements into another crystal's structure, and relaxing or resizing it with learned potentials"}, "ground_state": {"method": "r²SCAN", "program": "our DFT code", "energy_above_hull_meV_per_atom": 5, "magnetic_order": "antiferromagnetic", "kind_of_order_is_decided_in_this_method": false}, "notes_on_the_results": {"notes": ["Within 1.5 eV of the Fermi level the density of states, per eV and atom and averaged over about 0.1 eV, is highest (1.04) at the upper end of that range. Within 1.5 eV of the Fermi level it is lowest (0.43) at −1.15 eV.", "The remaining notes are on the crystal's structure and ground state.", "The magnetic order is undecided, since the lowest states are too close to rank with confidence. Only some starts reach its moments, and DFT often gives such a metal moments that the real one lacks, so this one's may not be real."]}, "run_times": {"this_property": ["Our DFT code, r²SCAN single point with density of states (16 atoms, 252 k-points, 1,300-point k-mesh for the density of states, spin-polarised): 97 s on 16 vCPUs (AMD EPYC)."]}}